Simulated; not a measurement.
{"reaction": "Al(CH3)3 + Si(NH2)(OSiH3)3 → Al(CH3)2(NH2) + Si(CH3)(OSiH3)3", "site": "Si(NH2)(OSiH3)3 stands for an amino group on oxide. The surface is silicon oxynitride.", "what": "Exchange. It breaks Al–C and Si–N, and makes Al–N and Si–C.", "about": "In area-selective deposition, unwanted growth often starts at a few sites or flaws of the surface that should stay bare. This is one first reaction at such a site, of a precursor, a fragment of one, an inhibitor, a co-reactant or a by-product. The second reactant is a small molecule that stands for one site of a surface, and its other groups only cap the bonds that would go on into the solid. It's free in the gas, so it lacks the solid's stiffness, crowding and neighbouring sites, and a cap that bends round and binds can set a value or a trend. Each molecule is taken as a monomer, though some dimerise, as many of Al's do. The entropies and rates are those of two free molecules, so they don't give a chance of sticking to a surface. The reaction was listed by rule, so the same pair may react faster in another way, and its molecules may never have been made. A complex may be held by a cap, and needn't be the lowest. Formulas show which atoms were joined at the start, and no multiple bonds.", "method": {"program": "PySCF 2.15.1, in Gaussian basis sets with density fitting. Elements beyond Kr have scalar-relativistic core potentials, and lighter ones no relativity.", "search": "The learned potential OrbMol-v2 searched each molecule's shapes, conformers and spins. It sought the path from random guesses with the bonds half made, and by drawing the free molecules together, and followed each saddle down on both sides. Isomers of one complex are taken to interconvert freely.", "structures": "The lowest few forms of each molecule and the lowest path's saddles were relaxed in ωB97X-D3(BJ), in def2-TZVP with def2-SVP on C and H. So were that path's intermediates, and the reactants' complex and the deepest one where the potential binds them by over 34 kJ/mol, in one whole spin. That functional also gave the harmonic vibrations (by finite differences), the dipoles, the Mayer bond orders and the Hirshfeld charges, whose free atoms are spherical, spin-restricted Hartree–Fock ones.", "energies": "Single points on those structures in def2-TZVPD, with no counterpoise correction. ωB97M-V is the main method, and each molecule has the spin that is lowest in it. Open shells are unrestricted, and so is a singlet saddle, pair's complex or molecule with a partly filled d shell, where ωB97X-D3(BJ) finds that lower. Those states were tested for stability only in that functional, from which the others start. The d⁰ molecules of Cr, Ru and Os were tested too, unless a doubt says otherwise, but are taken as open shells only where all four functionals prefer that by 8 kJ/mol or more, since exact exchange favours it. Other singlet molecules are restricted and untested. r²SCAN has no exact exchange, and usually puts barriers too low. Spin–orbit coupling is left out, but for the levels of free O, OH and halogen atoms, which are from separate first-order PBE0 runs in our DFT code.", "CCSD(T)": "On restricted Hartree–Fock orbitals with a frozen core, in def2-TZVPP, plus MP2's change on going to def2-QZVPP. It isn't extrapolated to a complete basis. Transition metals' outer s and p shells, and the d shells of Ga to Br and In to I, are correlated in these valence bases with no counterpoise correction, which overbinds their saddles and complexes (by up to 26 kJ/mol, or 39%, in a few tests in MP2).", "thermal_terms": "Ideal gases at 1 bar, of rigid rotors with unscaled harmonic vibrations, each in one conformer. The entropy of modes under about 100 cm⁻¹ is damped by Grimme's formula. All the methods share these terms.", "rates": "Transition-state theory from the free reactants over each saddle, with Eckart's tunnelling. That is in series with their meeting, as hard spheres 5 Å across, and with the products' parting, by detailed balance with such a meeting (or for a single product, with its falling apart at kT/h). They're forward rates, in the limit of high pressure, with any complex in a steady state. An error of 10 kJ/mol changes one eightfold at 300 °C. The shared entropies' error can be tenfold too, and isn't in the spread."}, "known_errors": ["Against measurements on small molecules, ωB97M-V missed three of our five marks. Its reaction enthalpies are off by 7 kJ/mol on average (8%) in 27 cases with no transition metal, which passed, and by 20 (24%) in 14 with one, which missed. Its 16 rates of abstraction are off threefold on average, which passed. Its 12 other rates are off twentyfold, and their changes between like cases by 106%, which missed. The worst are its only two of transition metals: Ti(NMe2)4 with NH3 is ten million times too slow, for no known reason, and Fe(CO)4 with H2, which changes spin, 20,000 times too fast. Its 20 activation energies are off by 7 kJ/mol (42%), which missed. In that order CCSD(T), which lacks that Ti case, is off by 6%, 16%, elevenfold, eightfold and 21%. Four more cases have no calculated rate. Nearly all the rates are of silanes and germanes, and none is of Mo, W, Ru, Rh or Ir, nor of an exchange between centres, a silylation, an addition to an oxo or a transfer of O.", "In 47 random cases with a rate, most of them small, a separate search from other random starts gave one over ten times higher in 1 (2%), by 300,000 times, and over ten times lower in 2.", "DFT refines only the potential's lowest saddle for a stage, unless that fails. ", "No site's model was checked against a measurement on a surface. So a small difference between two sites may be chance."], "molecules": {"Al(CH3)3": {"spin": "singlet", "reacting_bonds": ["Al–C 1.96 Å, order 1.05"], "dipole_D": 0.01, "symmetry_number": 6}, "Si(NH2)(OSiH3)3": {"spin": "singlet", "reacting_bonds": ["Si–N 1.70 Å, order 1.31"], "charges_e": ["Si +0.58"], "dipole_D": 1.16, "symmetry_number": 1}, "Al(CH3)2(NH2)": {"spin": "singlet", "reacting_bonds": ["Al–N 1.78 Å, order 1.20"], "charges_e": ["Al +0.58"], "dipole_D": 0.51, "symmetry_number": 2}, "Si(CH3)(OSiH3)3": {"spin": "singlet", "reacting_bonds": ["Si–C 1.84 Å, order 1.22"], "charges_e": ["Si +0.57"], "dipole_D": 0.15, "symmetry_number": 3}}, "reaction_enthalpy_at_298_K_kJ_mol": {"ωB97M-V": -40.3, "PW6B95-D3(BJ)": -42.3, "PBE0-D3(BJ)": -39.7, "r²SCAN-D4": -41.0, "CCSD(T)": -40.8, "range": "2.6 kJ/mol, 6% of their mean size", "signs": "agree"}, "of_which_zero_point_kJ_mol": 5.3, "reaction_entropy_at_298_K_J_mol_K": -24.2, "ωB97M-V_reaction_free_energy_at_1_bar_kJ_mol": {"100 °C": -31.8, "200 °C": -30.3, "300 °C": -28.9, "400 °C": -27.6}, "paths": [{"whole_spin": "singlet", "tries": 224, "path": "The lowest found. A lower one may exist.", "stages": [{"saddle_between": "the reactants' complex and the products' complex, by descents on the potential, whose saddle is like this one", "imaginary_mode_cm-1": "151i", "enthalpy_over_the_free_reactants_at_298_K_kJ_mol": {"ωB97M-V": 19.0, "PW6B95-D3(BJ)": 9.0, "PBE0-D3(BJ)": 11.8, "r²SCAN-D4": 14.0, "range": "10.0 kJ/mol, 74% of their mean size", "signs": "agree"}, "of_which_zero_point_kJ_mol": 15.6, "entropy_at_298_K_J_mol_K": -243.6, "parting": ["Al–C 2.11 Å, order 0.59", "Si–N 1.87 Å, order 0.90"], "forming": ["Al–N 1.93 Å, order 0.64", "Si–C 2.24 Å, order 0.56"], "other_bonds_between_the_two": ["Al–Si 2.69 Å, order 0.19"], "charge_on_the_first_reactants_atoms_e": 0.05, "structure_Å": "Al 0.00 0.00 0.00; C 1.46 1.01 -0.83; H 2.42 0.47 -0.90; H 1.19 1.32 -1.85; H 1.65 1.93 -0.25; C -0.19 -1.94 -0.80; H -1.21 -1.98 -0.37; H 0.05 -3.00 -0.98; H -0.28 -1.52 -1.82; C -1.81 0.72 0.17; H -1.80 1.72 0.63; H -2.29 0.83 -0.82; H -2.47 0.08 0.78; N 0.72 -0.91 1.54; H 1.33 -0.47 2.23; H 0.00 -1.44 2.03; Si 1.68 -2.06 0.43; O 1.31 -3.51 1.11; Si 1.73 -5.03 0.62; H 1.13 -5.31 -0.72; H 3.20 -5.18 0.54; H 1.17 -5.98 1.61; O 2.41 -2.42 -1.03; Si 2.42 -2.40 -2.66; H 1.50 -3.44 -3.19; H 1.98 -1.08 -3.18; H 3.80 -2.68 -3.12; O 3.08 -1.47 1.11; Si 4.60 -1.52 0.49; H 5.04 -2.91 0.20; H 5.51 -0.94 1.51; H 4.72 -0.71 -0.75"}], "lowest_complexes_found": [{"what": "the products' complex", "enthalpy_over_the_free_reactants_at_298_K_kJ_mol": {"ωB97M-V": -123.2, "PW6B95-D3(BJ)": -131.5, "PBE0-D3(BJ)": -129.9, "r²SCAN-D4": -125.2, "range": "8.3 kJ/mol, 7% of their mean size", "signs": "agree"}, "entropy_at_298_K_J_mol_K": -235.4, "parting": ["Al–C 3.49 Å, order 0.03", "Si–N 4.13 Å, order 0.00"], "forming": ["Al–N 1.91 Å, order 0.73", "Si–C 1.84 Å, order 1.23"], "other_bonds_between_the_two": ["Al–O 1.88 Å, order 0.57"], "charge_on_the_first_reactants_atoms_e": 0.05}, {"what": "the reactants' complex", "enthalpy_over_the_free_reactants_at_298_K_kJ_mol": {"ωB97M-V": -89.2, "PW6B95-D3(BJ)": -94.1, "PBE0-D3(BJ)": -91.5, "r²SCAN-D4": -90.1, "range": "4.9 kJ/mol, 5% of their mean size", "signs": "agree"}, "entropy_at_298_K_J_mol_K": -197.4, "parting": ["Al–C 1.98 Å, order 0.99", "Si–N 1.76 Å, order 1.08"], "forming": ["Al–N 2.08 Å, order 0.48", "Si–C 3.49 Å, order 0.05"], "charge_on_the_first_reactants_atoms_e": -0.26}]}], "rates": {"°C": [100, 200, 300, 400], "log10_rate_constant_cm3_per_molecule_and_s": {"ωB97M-V": [-21.7, -20.8, -20.1, -19.7], "PW6B95-D3(BJ)": [-20.3, -19.7, -19.2, -18.9], "PBE0-D3(BJ)": [-20.6, -20.0, -19.5, -19.1], "r²SCAN-D4": [-21.0, -20.2, -19.7, -19.3], "range": [1.4, 1.1, 0.9, 0.8]}, "ωB97M-V_log10_chance_per_collision": [-12.1, -11.3, -10.7, -10.3], "ωB97M-V_limited_at_300_°C_by": "a saddle", "ωB97M-V_tunnelling_factor_at_the_highest_saddle": [1.0, 1.0, 1.0, 1.0]}, "run_times": ["search over shapes, conformers and spins, with the learned potential OrbMol-v2, 4 runs (12 to 20 atoms): 26 to 109 s each on 4 vCPUs (AMD EPYC, Intel Xeon).", "ωB97X-D3(BJ) relaxations and vibrations, and single points in four functionals, in PySCF, 2 runs (12 to 13 atoms): 320 to 350 s each on 4 vCPUs (AMD EPYC).", "ωB97X-D3(BJ) relaxations and vibrations, and single points in four functionals, in PySCF, 2 runs (19 to 20 atoms): 697 to 1,183 s each on 16 vCPUs (AMD EPYC).", "search for a reaction's path, with the learned potential OrbMol-v2, 2 runs (32 atoms): 1,655 to 2,128 s each on 16 vCPUs (AMD EPYC, Intel Xeon).", "ωB97X-D3(BJ) saddle search and vibrations, and single points in four functionals, in PySCF (32 atoms): 3,141 s on 32 vCPUs (Intel Xeon).", "ωB97X-D3(BJ) relaxation of a complex, its vibrations, and single points in four functionals, in PySCF, 2 runs (32 atoms): 2,630 to 2,791 s each on 32 vCPUs (AMD EPYC).", "CCSD(T) in a triple-zeta basis, and MP2 in that and a quadruple-zeta one, in PySCF, 2 runs (12 to 13 atoms): 321 to 398 s each on 8 vCPUs (AMD EPYC, Intel Xeon).", "CCSD(T) in a triple-zeta basis, and MP2 in that and a quadruple-zeta one, in PySCF, 2 runs (19 to 20 atoms): 2,219 to 6,911 s each on 32 vCPUs (AMD EPYC)."]}